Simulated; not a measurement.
{"material": "amorphous La₅₁Si₃₄Al₉Sc₆ oxide", "family": "silicate, aluminate and oxynitride glasses", "design": {"Al": 9, "Mg": 0, "Sr": 0, "La": 51, "Y": 0, "Sc": 6, "Ta": 0, "Ti": 0, "nitrogen": 0}, "nominal_atomic_percent": {"La": 19.1, "Si": 12.73, "Al": 3.37, "Sc": 2.25, "O": 62.55}, "method": "One small cell of this glass, which a learned potential quenched from the melt. r²SCAN in the DFT code relaxed the atoms without spin, in a cell whose volume the potential had set, and HSE06 was run on the result. A gap lies between a cell's highest filled and lowest empty levels at Γ, so tail and defect states count. The formation energy is from the elements' crystals and O₂ and N₂ molecules, with no correction. The quench is many orders of magnitude faster than any real melt's, and the glass has no hydrogen or pores, so a deposited film may be denser or lighter. This composition may crystallise or unmix when it is really melted.", "check_against_measurements": "None of these values has been checked against measurements.", "atoms_in_the_cell": {"Al": 3, "La": 15, "O": 50, "Sc": 2, "Si": 10}, "shows_crystalline_order": false, "formation_energy_ev_per_atom": -3.42, "r2scan_gap_ev": 4.494, "hse06_gap_ev": 5.549, "relaxation": {"converged": true, "steps": 7, "energy_change_ev": -0.132, "largest_force_left_ev_per_angstrom": 0.042}, "structure_from_the_learned_potential": {"cubic_cell_side_angstrom": 10.538, "positions_angstrom": {"Al": [[2.301, 5.342, 5.286], [7.695, 1.695, 3.158], [7.273, 0.512, 10.532]], "La": [[8.375, 8.776, 2.268], [9.663, 2.647, 0.768], [0.253, 7.01, 7.1], [2.181, 3.696, 8.63], [4.789, 2.391, 0.957], [4.816, 6.563, 2.666], [0.133, 6.23, 0.311], [9.655, 5.234, 3.875], [5.629, 3.93, 5.116], [8.843, 3.933, 7.804], [8.999, 10.305, 5.82], [1.024, 1.747, 3.739], [1.319, 8.433, 3.621], [7.321, 7.676, 9.352], [5.221, 10.418, 4.117]], "O": [[8.909, 0.618, 9.857], [3.974, 5.409, 4.722], [7.181, 5.724, 4.578], [4.325, 7.992, 0.617], [8.646, 4.706, 1.478], [2.139, 5.931, 9.792], [2.398, 8.204, 8.141], [2.098, 5.321, 7.004], [7.064, 6.725, 1.042], [10.097, 7.199, 2.486], [8.71, 7.893, 5.158], [1.521, 4.204, 4.122], [2.387, 9.721, 0.86], [0.669, 4.255, 1.76], [1.125, 6.609, 4.9], [4.784, 0.076, 1.662], [7.139, 9.385, 0.397], [7.463, 1.592, 1.389], [9.214, 6.247, 8.871], [3.026, 0.785, 4.72], [7.668, 0.044, 3.793], [0.807, 0.005, 9.495], [9.655, 5.089, 6.169], [5.35, 6.08, 8.884], [4.451, 3.701, 9.49], [6.318, 3.853, 7.578], [0.786, 1.124, 1.425], [4.023, 8.773, 6.086], [2.573, 5.977, 2.308], [5.897, 4.524, 1.862], [6.16, 1.299, 9.471], [9.216, 2.567, 3.419], [2.985, 0.205, 7.348], [4.601, 2.04, 6.408], [2.754, 1.661, 10.263], [6.403, 7.516, 6.463], [10.488, 3.628, 9.4], [6.251, 10.144, 6.512], [6.1, 2.187, 3.745], [9.766, 8.654, 0.057], [6.385, 8.101, 3.853], [10.442, 10.262, 3.923], [8.082, 1.794, 6.799], [3.103, 3.238, 2.362], [1.288, 9.107, 6.013], [3.66, 8.763, 2.979], [5.202, 8.628, 8.498], [7.005, 4.443, 10.015], [1.892, 2.45, 6.462], [9.39, 9.241, 8.045]], "Sc": [[6.272, 1.51, 7.532], [3.666, 7.208, 9.363]], "Si": [[7.16, 5.102, 1.021], [3.852, 9.313, 1.431], [5.445, 8.78, 6.935], [2.611, 9.219, 6.921], [5.707, 4.522, 8.949], [7.205, 7.29, 5.033], [1.722, 0.544, 0.208], [2.083, 4.463, 2.549], [9.861, 9.855, 9.491], [3.088, 1.416, 6.241]]}}, "structure_relaxed_by_dft": {"cubic_cell_side_angstrom": 10.538, "positions_angstrom": {"Al": [[2.341, 5.331, 5.276], [7.678, 1.714, 3.168], [7.269, 0.511, 0.015]], "La": [[8.432, 8.807, 2.291], [9.646, 2.645, 0.753], [0.343, 6.957, 7.189], [2.189, 3.66, 8.635], [4.795, 2.388, 0.942], [4.823, 6.555, 2.627], [0.117, 6.207, 0.313], [9.696, 5.216, 3.896], [5.648, 3.952, 5.144], [8.822, 3.936, 7.831], [8.974, 10.298, 5.844], [1.011, 1.743, 3.723], [1.334, 8.425, 3.666], [7.345, 7.695, 9.366], [5.217, 10.419, 4.099]], "O": [[8.916, 0.623, 9.894], [4.008, 5.415, 4.677], [7.203, 5.735, 4.563], [4.312, 7.992, 0.589], [8.653, 4.708, 1.499], [2.093, 5.981, 9.709], [2.399, 8.228, 8.157], [2.198, 5.273, 6.995], [7.085, 6.716, 1.027], [10.117, 7.196, 2.527], [8.694, 7.923, 5.125], [1.561, 4.186, 4.121], [2.381, 9.722, 0.855], [0.673, 4.225, 1.776], [1.134, 6.588, 4.931], [4.792, 0.068, 1.634], [7.158, 9.386, 0.43], [7.458, 1.616, 1.397], [9.213, 6.27, 8.855], [3.009, 0.777, 4.697], [7.653, 0.059, 3.793], [0.807, 0.023, 9.489], [9.7, 5.045, 6.202], [5.348, 6.094, 8.909], [4.447, 3.721, 9.532], [6.295, 3.874, 7.601], [0.779, 1.126, 1.409], [4.01, 8.73, 6.072], [2.561, 5.97, 2.284], [5.906, 4.53, 1.855], [6.162, 1.296, 9.479], [9.2, 2.577, 3.453], [3.015, 0.205, 7.325], [4.523, 2.112, 6.407], [2.763, 1.658, 10.259], [6.413, 7.518, 6.446], [10.51, 3.699, 9.42], [6.216, 10.141, 6.481], [6.073, 2.193, 3.744], [9.786, 8.656, 0.063], [6.369, 8.108, 3.839], [10.426, 10.246, 3.916], [8.006, 1.769, 6.811], [3.114, 3.233, 2.32], [1.282, 9.103, 6.035], [3.663, 8.758, 2.956], [5.21, 8.646, 8.479], [7.029, 4.438, 10.014], [1.793, 2.375, 6.437], [9.371, 9.255, 8.071]], "Sc": [[6.197, 1.495, 7.54], [3.655, 7.208, 9.34]], "Si": [[7.174, 5.095, 1.022], [3.85, 9.311, 1.413], [5.437, 8.766, 6.917], [2.619, 9.224, 6.92], [5.706, 4.532, 8.976], [7.202, 7.303, 5.007], [1.723, 0.547, 0.202], [2.092, 4.449, 2.541], [9.863, 9.865, 9.506], [3.046, 1.412, 6.214]]}}, "run_times": ["a learned potential's quench at 7 K/ps in LAMMPS, 4 melts to a run, 4 runs (398 to 403 atoms): 2,871 to 3,697 s each on 4 vCPUs (AMD EPYC).", "a learned potential's quench of 6 small cells in LAMMPS (80 atoms): 214 s on 4 vCPUs (AMD EPYC).", "r²SCAN relaxation, 6 runs (80 to 83 atoms): 32 to 188 s each on 16 vCPUs (AMD EPYC, Intel Xeon).", "r²SCAN single point, 6 runs (80 to 83 atoms): 8 to 21 s each on 16 vCPUs (AMD EPYC, Intel Xeon).", "HSE06 single point, 6 runs (80 to 83 atoms): 17 to 57 s each on 16 vCPUs (AMD EPYC, Intel Xeon)."]}